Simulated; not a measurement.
{"series": "Local modes of N_i in β-Si₃N₄, by charge", "what_changes": "the charge", "about": "These values are gathered from the members' own records, and the series may have further members that aren't given here. A pair of members is compared in the methods that have both. The methods disagree on it if two put it in opposite orders, each by more than any stated margin, and it's otherwise too close to tell if one is within that margin. Signs are counted likewise. A percentage is null where the mean size is within the margin. Agreement between methods doesn't show that they're right.", "quantities": [{"quantity": "the harmonic wavenumber of the highest local vibrational mode of the defect's light atoms and their neighbours, in cm⁻¹", "methods_and_checks": ["Plane-wave PAW DFT in VASP, by finite displacements, in cells of 64 to 224 sites. Each method relaxes the defect itself, on one fixed lattice. A mode counts as local only outside the host's phonon bands, so a defect with none may still vibrate faster than one whose mode lies in a gap between them. Another method's value is for the mode that is highest in r²SCAN, though it may not be that method's own highest. It's r²SCAN's value times their ratio, which may be from a smaller cell or fewer k-points. A small v is a vacancy. For modes of heavier atoms, r²SCAN passed a check against 45 measured lines in semiconductors, with none in an oxide. It found no mode for one. Its harmonic values of the rest were 2.0% off on average and 9% at worst, and its changes between defects in one host were 8% off, with the right sign in 269 of the 270 that were over 3%. HSE06 was about 2% off, and PBEsol and RPBE 3 to 4% too low."], "members": [{"member": "-3", "note": "In r²SCAN no such mode was found."}, {"member": "-1", "note": "In r²SCAN it lies in the gap between the host's phonon bands, from 735 to 854 cm⁻¹. The light atom with the largest share is N (29%), which is nearest to N at 1.54 Å and Si at 1.70 Å. Its form may be metastable in r²SCAN. The defect has another mode, which lies higher and above the bands, but has no value here.", "r²SCAN": 813.0, "HSE06": 835.0}, {"member": "0", "note": "In r²SCAN it lies 37% above the host's phonon bands. The light atom with the largest share is N (51%), which is nearest to N at 1.32 Å and Si at 1.68 Å.", "r²SCAN": 1536.0, "HSE06": 1600.0, "PBEsol": 1512.0, "RPBE": 1493.0}, {"member": "+1", "note": "In r²SCAN it lies 47% above the host's phonon bands. The light atom with the largest share is N (50%), which is nearest to N at 1.25 Å and Si at 1.77 Å. Its form may be metastable in r²SCAN.", "r²SCAN": 1648.0, "HSE06": 1816.0, "PBEsol": 1540.0, "RPBE": 1541.0}, {"member": "+2", "note": "In r²SCAN it lies 75% above the host's phonon bands. The light atom with the largest share is N (55%), which is nearest to N at 1.17 Å and Si at 1.73 Å.", "r²SCAN": 1958.0, "HSE06": 2083.0, "PBEsol": 1877.0, "RPBE": 1866.0}], "agreement": {"margin": 10.0, "all methods": {"on_each_member's_sign": {"agree": 4, "disagree": 0}, "on_each_pair's_order": {"agree": 6, "disagree": 0}}, "HSE06 against r²SCAN": {"on_each_member's_sign": {"agree": 4, "disagree": 0}, "on_each_pair's_order": {"agree": 6, "disagree": 0}, "mean_difference": 94.8, "mean_absolute_difference_as_percent_of_the_mean_size": 6.4, "mean_absolute_difference_in_changes_between_members_as_percent_of_their_mean_size": 14.1}, "PBEsol against r²SCAN": {"on_each_member's_sign": {"agree": 3, "disagree": 0}, "on_each_pair's_order": {"agree": 3, "disagree": 0}, "mean_difference": -71.0, "mean_absolute_difference_as_percent_of_the_mean_size": 4.1, "mean_absolute_difference_in_changes_between_members_as_percent_of_their_mean_size": 19.9}, "RPBE against r²SCAN": {"on_each_member's_sign": {"agree": 3, "disagree": 0}, "on_each_pair's_order": {"agree": 3, "disagree": 0}, "mean_difference": -80.7, "mean_absolute_difference_as_percent_of_the_mean_size": 4.7, "mean_absolute_difference_in_changes_between_members_as_percent_of_their_mean_size": 15.2}}}]}